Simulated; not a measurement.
{"material": "P6₃/mmc PtSn(10-11) on P-3m1 TiS₂(0001)", "family": "metals on semiconductors and insulators", "design": {"substrate": "TiS2", "film": "PtSn", "fit": 1}, "method": "One abrupt interface between two stoichiometric slabs in vacuum, at 0 K, with the film strained to the substrate. Indices are on the axes of each space group's standard setting. Each crystal was relaxed beforehand in r²SCAN+rVV10 in VASP. The learned potential PET-MAD ranked its faces and endings, and with D3 chose the arrangement, and but for magnetic metals and some other magnets set the film's thinning and inner displacements and each slab's far face, which DFT holds as they are. r²SCAN+rVV10 in our DFT code (PAW, 480 eV, dipole correction) relaxed up to 6 Å on each side of the interface, and the same atoms of each slab alone, for up to three pairs of endings. The values are those of the pair with the highest work of separation less the cost of its two cuts, which is the potential's less what the bare slabs gain in DFT. Band edges are those of the unstrained bulk crystals in HSE06, plus any spin–orbit shift from r²SCAN in VASP, lined up by the atoms' potentials in each slab's middle, and followed to the interface along any field there.", "check_against_measurements": {"summary": "The barriers were compared with published measurements on 249 pairs, whatever face was measured and with a pair's two barriers related by its measured gap, and were 0.45 eV off for electrons and 0.53 for holes (root mean square), with the largest misses on wide gaps. Their differences between two substrates under one metal beat predicting none, though for electrons only narrowly without the gaps of over 5 eV, but those between two metals on one substrate didn't: they were 0.44 eV off against 0.38, though 70% of those measured at 0.2 eV or more had the right sign. The works were compared with those of 62 pairs, mostly from liquid drops on ceramics or glass and then raised by 28% (the median by which the solid metals' calculated surface energies exceed their liquids' measured surface tensions), and were 0.76 J/m² too high on average, most of all on nitrides, SiC and diamond, and their differences were worse than predicting none (1.04 against 0.54 J/m²). The dipole is unchecked. Where two metals' barriers were calculated to differ by 0.65 eV or more, the measured difference was typically a third of that, so a ranking of metals is the calculation's, and may not hold in real contacts. The 25 electron barriers that were calculated at 0.6 eV or less, with 1.5 eV or more for holes, were 0.5 eV too low on average. About a fifth of the library was added after this comparison: most of its magnets, ordered alloys and semimetals, every crystal of over 24 atoms, and those with Pr, Nd or a noble gas. Eleven electron barriers with those metals, seven of them Cr's, were then 0.77 eV off, or 0.43 without Cr on BN, which was 2.2 eV too low. Three more were stopped unfinished.", "properties": {"electron barrier": {"bar": "missed, with an error in a change of substrate of 0.63 eV, against a bar of 0.40 and 1.31 for predicting no change", "least_change_taken_as_resolved": "0.65 eV"}, "hole barrier": {"bar": "missed, with an error in a change of substrate of 0.80 eV, against a bar of 0.40 and 1.71 for predicting no change", "least_change_taken_as_resolved": "0.8 eV"}}, "failed": {"a barrier's change between two metals on one substrate": "an error of 0.44 eV, against a bar of 0.40 and 0.38 for predicting no change", "work of separation": "an error in a change of 1.04 J/m², against a bar of 0.45 and 0.54 for predicting no change"}}, "known_limit": "Against measurements of liquid metals on crystals with a gap, this method's works of separation did worse than predicting no change. They are those of ideal, clean faces, and can be many times the measured ones, above all on diamond, SiC and nitrides.", "warnings": ["Nothing tests how far the two crystals would react in time, or whether this interface could be grown. Other faces, endings or oxygen contents can give very different values."], "caution": "Some of these results are doubtful; see the notes after them.", "substrate": {"formula": "TiS2", "space_group": "P-3m1", "lattice_lengths_A": [3.412, 3.412, 5.724], "face": "(0001)", "cells_in_the_ending": 1, "outer_planes_before_relaxing": "S, Ti at 1.4 Å, S at 2.8 Å", "on_the_relaxed_bare_face": "each element's outermost atom lies at a depth of 0.0 Å for S and 1.4 Å for Ti", "hse06_gap_eV": 0.61, "r2scan_rvv10_gap_without_spin_orbit_coupling_eV": 0.12, "spin_orbit_coupling_included": false, "bare_ionisation_energy_eV": 6.28, "bare_electron_affinity_eV": 5.67}, "film": {"formula": "PtSn", "space_group": "P6_3/mmc", "lattice_lengths_A": [4.128, 4.128, 5.466], "face": "(10-11)", "cells_in_the_ending": 1, "outer_planes_before_relaxing": "Pt, PtSn at 1.4 Å, Sn at 1.7 Å, Pt at 3.0 Å", "on_the_relaxed_bare_face": "each element's outermost atom lies at a depth of 0.0 Å for Pt and 0.8 Å for Sn", "note": "The lattice lengths are the unstrained crystal's, and the bare levels the strained film's.", "bare_work_function_eV": 4.9}, "fit": "3 cells of PtSn(10-11) on 8 of TiS₂(0001), with [11-2-3] along [11-20], in 80.7 Å² and 144 atoms; the film is strained by +1.2% and −1.4% in the plane and +0.3% along its normal", "values": {"electron_barrier_eV": 0.28, "hole_barrier_eV": 0.34, "work_of_separation_J_per_m2": 1.16, "shortest_distance_across_A": 2.38, "interface_dipole_eV": -1.04}, "standard_errors": {"electron_barrier_eV": 0.2, "hole_barrier_eV": 0.2, "interface_dipole_eV": 0.2}, "definitions": {"electron_barrier_eV": "The substrate's conduction edge less the Fermi level.", "hole_barrier_eV": "The Fermi level less the substrate's valence edge.", "work_of_separation_J_per_m2": "The energy to part the interface into two relaxed slabs, with the film still strained.", "shortest_distance_across_A": "The shortest distance between an atom of the substrate and one of the film.", "interface_dipole_eV": "How far joining raises the film's levels against the substrate's, from where a common vacuum level puts them.", "standard_errors": "Rough allowances for tied endings, a field in a slab, charge in r²SCAN's bands or a semimetal's gap on the k-mesh. They aren't statistical, and leave out the method's own error."}, "search": ["the learned potential PET-MAD, with D3's dispersion, relaxed 32 placings of 2 pairs of endings, and has a work of separation of 1.40 J/m² for this one", "TiS₂ ends, before relaxing and in one cell of its face, in S, Ti at 1.4 Å, S at 2.8 Å", "PtSn ends, before relaxing and in one cell of its face, in Pt, PtSn at 1.4 Å, Sn at 1.7 Å, Pt at 3.0 Å"], "other_endings": ["in the same DFT with PtSn ending in PtSn, Sn at 0.5 Å, Pt at 1.7 Å, PtSn at 3.1 Å, which ranks 0.20 J/m² behind: electron barrier 0.23 eV, hole barrier 0.38 eV, dipole −1.34 eV and work of separation 0.96 J/m², with a bare work function of 4.56 eV for PtSn and Pt–S nearest across (its joined cell's furthest atom, of Sn, moved 0.32 Å; less sure, for charge in r²SCAN's own bands)"], "bonding": "shortest distance across 2.38 Å (Pt–S, the film's atom first); contacts within 1.17 times their covalent radii and 0.7 Å of both atoms' shortest: Pt–S 8.7 per nm² at 2.38–2.71 Å, Pt–Ti 1.2 per nm² at 3.07 Å", "structure": {"cell_A": [[-6.824, 0.0, 0.0], [3.412, -11.82, 0.0], [0.0, 0.0, 46.08]], "symbols": "S Ti S S Ti S S Ti S S Ti S S Ti S S Ti S S Ti S S Ti S S Ti S S Ti S S Ti S S Ti S S Ti S S Ti S S Ti S S Ti S S Ti S S Ti S S Ti S S Ti S S Ti S S Ti S S Ti S S Ti S S Ti S S Ti S S Ti S S Ti S S Ti S S Ti S S Ti S S Ti S Sn Pt Sn Pt Sn Pt Sn Pt Sn Pt Sn Pt Sn Pt Sn Pt Sn Pt Sn Pt Sn Pt Sn Pt Sn Pt Sn Pt Sn Pt Sn Pt Sn Pt Sn Pt Sn Pt Sn Pt Sn Pt Sn Pt Sn Pt Sn Pt", "substrate_atoms": 96, "positions_from_the_learned_potential_A": [[-0.0, -7.89, 6.91], [-1.71, -8.88, 8.32], [-1.71, -6.9, 9.72], [0.0, -7.88, 12.63], [-1.71, -8.87, 14.04], [-1.71, -6.9, 15.45], [0.0, -7.88, 18.36], [-1.71, -8.87, 19.76], [-1.71, -6.9, 21.17], [-0.0, -7.79, 24.04], [-1.67, -8.92, 25.31], [-1.73, -6.98, 26.94], [-1.71, -4.93, 6.91], [-3.42, -5.92, 8.32], [-3.41, -3.94, 9.72], [-1.71, -4.93, 12.63], [-3.41, -5.91, 14.04], [-3.41, -3.94, 15.45], [-1.71, -4.93, 18.36], [-3.41, -5.91, 19.76], [-3.41, -3.94, 21.17], [-1.75, -4.9, 24.14], [-3.45, -5.98, 25.53], [-3.34, -3.96, 26.92], [-3.41, -1.98, 6.91], [-5.12, -2.97, 8.32], [-5.12, -0.99, 9.72], [-3.41, -1.97, 12.63], [-5.12, -2.96, 14.04], [-5.12, -0.98, 15.45], [-3.41, -1.97, 18.36], [-5.12, -2.96, 19.76], [-5.12, -0.98, 21.17], [-3.43, -2.0, 24.11], [-5.11, -2.96, 25.55], [-5.04, -0.87, 27.02], [-3.41, -7.89, 6.91], [1.7, -8.88, 8.32], [1.7, -6.9, 9.72], [-3.41, -7.88, 12.63], [1.71, -8.87, 14.04], [1.71, -6.9, 15.45], [-3.41, -7.88, 18.36], [1.71, -8.87, 19.76], [1.71, -6.9, 21.17], [-3.41, -7.84, 24.02], [1.68, -8.9, 25.32], [1.6, -6.98, 26.86], [-5.12, -4.93, 6.91], [-0.0, -5.92, 8.32], [-0.0, -3.94, 9.72], [-5.12, -4.93, 12.63], [0.0, -5.91, 14.04], [0.0, -3.94, 15.45], [-5.12, -4.93, 18.36], [0.0, -5.91, 19.76], [0.0, -3.94, 21.17], [-5.13, -4.88, 24.13], [-0.01, -5.79, 25.48], [-0.03, -3.93, 27.02], [-0.0, -1.98, 6.91], [-1.71, -2.97, 8.32], [-1.71, -0.99, 9.72], [0.0, -1.97, 12.63], [-1.71, -2.96, 14.04], [-1.71, -0.98, 15.45], [0.0, -1.97, 18.36], [-1.71, -2.96, 19.76], [-1.71, -0.98, 21.17], [0.05, -1.97, 24.11], [-1.66, -2.88, 25.48], [-1.7, -0.95, 26.95], [1.7, -10.84, 6.91], [-3.42, -0.01, 8.32], [-0.0, -9.85, 9.72], [1.71, -10.84, 12.63], [-3.41, 0.0, 14.04], [0.0, -9.85, 15.45], [1.71, -10.84, 18.36], [-3.41, 0.0, 19.76], [0.0, -9.85, 21.17], [1.75, -10.88, 24.02], [-3.35, -0.0, 25.43], [0.03, -9.83, 26.81], [-1.71, -10.84, 6.91], [-0.0, -0.01, 8.32], [-3.41, -9.85, 9.72], [-1.71, -10.84, 12.63], [0.0, 0.0, 14.04], [-3.41, -9.85, 15.45], [-1.71, -10.84, 18.36], [0.0, 0.0, 19.76], [-3.41, -9.85, 21.17], [-1.7, -10.89, 24.04], [-6.82, -0.01, 25.51], [-3.38, -9.77, 26.8], [0.12, -1.39, 39.17], [1.24, -11.77, 38.83], [-3.19, -2.38, 38.71], [-3.21, -11.04, 37.51], [1.26, -11.82, 36.2], [-3.34, -2.5, 35.93], [-5.64, -1.05, 35.71], [-1.12, -1.83, 34.46], [-3.46, -2.6, 33.23], [-5.76, -1.16, 32.99], [2.19, -11.52, 32.71], [-3.58, -0.49, 31.51], [-5.92, -1.27, 30.29], [1.98, -11.63, 30.04], [-2.56, -2.28, 29.76], [-2.59, -11.04, 28.65], [1.25, -5.33, 39.17], [-1.03, -3.89, 38.83], [-2.05, -6.32, 38.71], [-5.48, -3.16, 37.51], [-1.02, -3.94, 36.2], [-2.2, -6.44, 35.93], [-4.5, -4.99, 35.71], [0.01, -5.77, 34.46], [-2.31, -6.55, 33.21], [-4.61, -5.09, 32.96], [-0.07, -3.64, 32.69], [-2.41, -4.39, 31.51], [-4.73, -5.13, 30.22], [-0.26, -3.73, 29.94], [-1.32, -6.24, 29.85], [-4.81, -3.02, 28.51], [2.39, -9.27, 39.17], [0.11, -7.83, 38.83], [-0.92, -10.26, 38.71], [-4.34, -7.1, 37.51], [0.12, -7.88, 36.2], [-1.06, -10.38, 35.93], [-3.36, -8.93, 35.71], [1.15, -9.71, 34.46], [-1.18, -10.49, 33.23], [-3.45, -9.04, 32.96], [1.09, -7.58, 32.73], [-1.21, -8.38, 31.48], [-3.57, -9.14, 30.23], [1.02, -7.64, 30.02], [-0.24, -10.16, 29.65], [-3.53, -6.92, 28.58]], "relaxed_positions_A": [[-0.0, -7.89, 6.91], [-1.71, -8.88, 8.32], [-1.71, -6.9, 9.72], [0.0, -7.88, 12.63], [-1.71, -8.87, 14.04], [-1.71, -6.9, 15.45], [0.0, -7.88, 18.36], [-1.71, -8.87, 19.76], [-1.71, -6.9, 21.17], [0.01, -7.8, 24.06], [-1.67, -8.9, 25.3], [-1.75, -6.96, 26.92], [-1.71, -4.93, 6.91], [-3.42, -5.92, 8.32], [-3.41, -3.94, 9.72], [-1.71, -4.93, 12.63], [-3.41, -5.91, 14.04], [-3.41, -3.94, 15.45], [-1.71, -4.93, 18.36], [-3.41, -5.91, 19.76], [-3.41, -3.94, 21.17], [-1.71, -4.89, 24.12], [-3.43, -5.93, 25.46], [-3.36, -3.94, 26.92], [-3.41, -1.98, 6.91], [-5.12, -2.97, 8.32], [-5.12, -0.99, 9.72], [-3.41, -1.97, 12.63], [-5.12, -2.96, 14.04], [-5.12, -0.98, 15.45], [-3.41, -1.97, 18.36], [-5.12, -2.96, 19.76], [-5.12, -0.98, 21.17], [-3.41, -1.99, 24.09], [-5.1, -2.93, 25.52], [-5.04, -0.87, 27.0], [-3.41, -7.89, 6.91], [1.7, -8.88, 8.32], [1.7, -6.9, 9.72], [-3.41, -7.88, 12.63], [1.71, -8.87, 14.04], [1.71, -6.9, 15.45], [-3.41, -7.88, 18.36], [1.71, -8.87, 19.76], [1.71, -6.9, 21.17], [-3.4, -7.84, 24.01], [1.69, -8.89, 25.35], [1.66, -6.95, 26.85], [-5.12, -4.93, 6.91], [-0.0, -5.92, 8.32], [-0.0, -3.94, 9.72], [-5.12, -4.93, 12.63], [0.0, -5.91, 14.04], [0.0, -3.94, 15.45], [-5.12, -4.93, 18.36], [0.0, -5.91, 19.76], [0.0, -3.94, 21.17], [-5.14, -4.87, 24.11], [0.0, -5.78, 25.52], [-0.01, -3.92, 27.02], [-0.0, -1.98, 6.91], [-1.71, -2.97, 8.32], [-1.71, -0.99, 9.72], [0.0, -1.97, 12.63], [-1.71, -2.96, 14.04], [-1.71, -0.98, 15.45], [0.0, -1.97, 18.36], [-1.71, -2.96, 19.76], [-1.71, -0.98, 21.17], [0.04, -1.97, 24.1], [-1.66, -2.88, 25.5], [-1.69, -0.95, 26.94], [1.7, -10.84, 6.91], [-3.42, -0.01, 8.32], [-0.0, -9.85, 9.72], [1.71, -10.84, 12.63], [-3.41, 0.0, 14.04], [0.0, -9.85, 15.45], [1.71, -10.84, 18.36], [-3.41, 0.0, 19.76], [0.0, -9.85, 21.17], [1.76, -10.87, 24.03], [-3.35, -0.01, 25.44], [0.04, -9.82, 26.8], [-1.71, -10.84, 6.91], [-0.0, -0.01, 8.32], [-3.41, -9.85, 9.72], [-1.71, -10.84, 12.63], [0.0, 0.0, 14.04], [-3.41, -9.85, 15.45], [-1.71, -10.84, 18.36], [0.0, 0.0, 19.76], [-3.41, -9.85, 21.17], [-1.69, -10.88, 24.03], [-6.81, -0.01, 25.48], [-3.35, -9.79, 26.79], [0.12, -1.39, 39.23], [1.25, -11.77, 38.88], [-3.19, -2.38, 38.76], [-3.2, -11.04, 37.56], [1.26, -11.82, 36.25], [-3.33, -2.5, 35.98], [-5.63, -1.05, 35.77], [-1.12, -1.83, 34.51], [-3.47, -2.6, 33.27], [-5.78, -1.17, 33.04], [2.17, -11.53, 32.74], [-3.6, -0.47, 31.56], [-5.94, -1.27, 30.33], [1.95, -11.62, 30.07], [-2.58, -2.29, 29.82], [-2.62, -11.06, 28.69], [1.26, -5.33, 39.23], [-1.03, -3.89, 38.88], [-2.05, -6.32, 38.76], [-5.48, -3.16, 37.56], [-1.01, -3.94, 36.25], [-2.2, -6.44, 35.98], [-4.5, -4.99, 35.77], [0.02, -5.77, 34.51], [-2.32, -6.57, 33.26], [-4.63, -5.11, 33.0], [-0.08, -3.64, 32.74], [-2.41, -4.41, 31.57], [-4.74, -5.14, 30.27], [-0.26, -3.71, 30.02], [-1.31, -6.24, 29.91], [-4.83, -3.06, 28.58], [2.39, -9.27, 39.23], [0.11, -7.83, 38.88], [-0.91, -10.26, 38.76], [-4.34, -7.1, 37.56], [0.12, -7.88, 36.25], [-1.06, -10.38, 35.98], [-3.36, -8.93, 35.77], [1.15, -9.71, 34.51], [-1.19, -10.49, 33.28], [-3.47, -9.06, 33.0], [1.08, -7.59, 32.76], [-1.22, -8.4, 31.53], [-3.58, -9.14, 30.25], [1.01, -7.65, 30.06], [-0.26, -10.15, 29.66], [-3.53, -6.91, 28.63]], "largest_force_eV_per_A": 0.022}, "notes_on_the_results": {"warnings": ["The Fermi level has reached r²SCAN's own conduction band, whose carriers hold it back, so the barriers are less sure. The edges are read just behind the relaxed atoms."]}, "run_times": ["structure search with the learned potential PET-MAD and D3 (144 atoms): 207 s on 16 vCPUs (Intel Xeon).", "r²SCAN+rVV10 potentials and edges of a bulk crystal in our DFT code (3 atoms): 9 s on 16 vCPUs (Intel Xeon).", "HSE06 band edges of a bulk crystal in our DFT code (3 atoms): 12 s on 16 vCPUs (Intel Xeon).", "r²SCAN+rVV10 relaxation of a slab in our DFT code, 5 runs (48 to 144 atoms): 37 to 606 s each on 16 vCPUs (AMD EPYC, Intel Xeon).", "r²SCAN+rVV10 single point of a slab in our DFT code, 2 runs (144 atoms): 192 to 396 s each on 60 vCPUs (AMD EPYC, Intel Xeon).", "r²SCAN+rVV10 single point of a slab in our DFT code, 3 runs (48 to 96 atoms): 71 to 101 s each on 16 vCPUs (Intel Xeon)."]}